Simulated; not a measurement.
{"formula": "La2AgZn16", "space_group": "R3m", "property": "plasma frequency and Fermi velocity", "method": {"name": "r²SCAN", "program": "The DFT code and BoltzTraP2 26.3.1", "known_error": "In our tests on 28 metals, its plasma frequencies missed the measured ones by 13% in the median and were mostly too high, most of all in the magnets Fe and FeSn, at 1.7 and 2.6 times the measured."}, "notes": ["BoltzTraP2 interpolated the bands from 1353 irreducible k-points. The sums over the Fermi surface are at 300 K, without spin–orbit coupling. The plasma frequency is Drude's, unscreened. All electrons are taken to have one mean free path λ, which isn't calculated. Correlations that make electrons heavier are left out."], "structure": {"cell": {"a": 9.044, "c": 13.242}, "sites": [["La", "3a", 0, 0, 0], ["La", "3a", 0, 0, 0.3221], ["Ag", "3a", 0, 0, 0.5635], ["Zn", "3a", 0, 0, 0.7651], ["Zn", "9b", 0.1641, 0.8359, 0.1499], ["Zn", "9b", 0.1674, 0.8326, 0.494], ["Zn", "9b", 0.1692, 0.8308, 0.8391], ["Zn", "18c", 0, 0.2888, 0.6608]], "relaxed_in": "r²SCAN", "starting_structure": "a guess, made by putting other elements into another crystal's structure, and relaxing or resizing it with learned potentials"}, "values": {"plasma_frequency_eV": 3.54, "rms_fermi_velocity_1e5_m_per_s": 5.05, "resistivity_times_mean_free_path_1e-16_ohm_m2": 21.7, "lowest_plasma_frequency_eV": 3.5, "highest_plasma_frequency_eV": 3.61, "resistivity_times_mean_free_path_along_best_axis_1e-16_ohm_m2": 21.4, "resistivity_times_mean_free_path_along_worst_axis_1e-16_ohm_m2": 22.3}, "ground_state": {"method": "r²SCAN", "program": "dft", "energy_above_hull_meV_per_atom": 1, "magnetic_order": "none"}, "notes_on_the_results": {"notes": ["The plasma frequency is 3.50 eV in the ab plane and 3.61 along c, with a root mean square of 3.54. On their own k-mesh, these sums have 0.31 states per eV and atom at the Fermi level.", "The resistivity times λ is 21.4 × 10⁻¹⁶ Ω m² in the ab plane and 22.3 along c, with a harmonic mean of 21.7."]}, "run_times": {"this_property": ["r²SCAN single point with band energies, 9 runs (19 atoms, 175 k-points): from 8 s (bands at 35 k-points) to 9.1 min (bands at 1,353 k-points) on 16 vCPUs, summing to 21 min.", "BoltzTraP2, band interpolation and Boltzmann transport, 5 runs (19 atoms, 6 bands): from 3 s (35 irreducible k-points) to 11 s (1,353 irreducible k-points) on 4 vCPUs (Intel Xeon), summing to 28 s.", "Together these used 5.6 vCPU-hours."]}}